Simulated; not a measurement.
{"material": "Pmn2₁ Cu₂CdGeS₄(010) on R-3m Bi₂Te₃(0001)", "family": "junctions of semiconductors and insulators", "design": {"substrate": "Bi2Te3", "film": "Cu2CdGeS4", "fit": 1}, "method": "One abrupt interface between two stoichiometric slabs in vacuum, at 0 K, with the film strained to the substrate. Indices are on the axes of each space group's standard setting. Each crystal was relaxed beforehand in r²SCAN+rVV10 in VASP. The learned potential PET-MAD ranked its faces and endings, and with D3 chose the arrangement, and but for magnetic metals and some other magnets set the film's thinning and inner displacements and each slab's far face, which DFT holds as they are. r²SCAN+rVV10 in our DFT code (PAW, 480 eV, dipole correction) relaxed up to 6 Å on each side of the interface, and the same atoms of each slab alone, for up to three pairs of endings. The values are those of the pair with the highest work of separation less the cost of its two cuts, which is the potential's less what the bare slabs gain in DFT. Band edges are those of the unstrained bulk crystals in HSE06, plus any spin–orbit shift, lined up by the atoms' potentials in each slab's middle, and followed to the interface along any field there. The spin–orbit shifts of Bi₂Te₃ are HSE06's own, on that build. They're how far the whole zone's edges move, against the mean potential, when the coupling is turned on. The spin–orbit shifts of Cu₂CdGeS₄ are from r²SCAN in VASP.", "check_against_measurements": {"summary": "The valence offsets were compared with published measurements on 103 pairs, whatever face was measured, and the conduction offsets on 40, many of them derived from measured gaps. They were 0.91 and 0.93 eV off (root mean square). Half of the valence offsets were within 0.38 eV, but 19 missed by over 1 eV, and the worst by 3.9 eV. Sorted afterwards, those with a face that is said to be made neutral by a partly filled plane, or with a warning of a field, did no better than predicting no change, and those with a gap of over 6 eV were about 1.2 eV off. The work and the dipole are unchecked. About a fifth of the library was added after this comparison: most of its magnets, ordered alloys and semimetals, every crystal of over 24 atoms, and those with Pr, Nd or a noble gas.", "properties": {"valence offset": {"bar": "missed, with a mean error in a change of 0.92 eV, against a bar of 0.35 and 1.76 for predicting no change", "least_change_taken_as_resolved": "0.95 eV"}, "conduction offset": {"bar": "missed, with a mean error in a change of 0.70 eV, against a bar of 0.35 and 1.42 for predicting no change", "least_change_taken_as_resolved": "0.95 eV"}}}, "known_limit": "Our DFT code often warns that a k-mesh, which is shifted off Γ, lacks the crystal's symmetry. For 107 bulk crystals with that warning, the HSE06 gaps were within 0.1 eV of VASP's. Its effect on the slabs is untested.", "warnings": ["Nothing tests how far the two crystals would react in time, or whether this interface could be grown. Other faces, endings or oxygen contents can give very different values."], "caution": "Some of these results are doubtful; see the notes after them.", "substrate": {"formula": "Bi2Te3", "space_group": "R-3m", "lattice_lengths_A": [4.393, 4.393, 31.582], "face": "(0001)", "cells_in_the_ending": 1, "outer_planes_before_relaxing": "Te, Bi at 1.7 Å", "on_the_relaxed_bare_face": "each element's outermost atom lies at a depth of 0.0 Å for Te and 1.7 Å for Bi", "hse06_gap_eV": 0.08, "r2scan_rvv10_gap_without_spin_orbit_coupling_eV": 0.72, "spin_orbit_coupling_included": true, "bare_ionisation_energy_eV": 5.3, "bare_electron_affinity_eV": 5.21}, "film": {"formula": "Cu2CdGeS4", "space_group": "Pmn2_1", "lattice_lengths_A": [7.665, 6.509, 6.278], "face": "(010)", "cells_in_the_ending": 1, "outer_planes_before_relaxing": "Cu₂S₂, GeS at 1.0 Å, CdS at 1.2 Å", "on_the_relaxed_bare_face": "each element's outermost atom lies at a depth of 0.0 Å for S, 0.6 Å for Cu, 1.0 Å for Ge and 1.2 Å for Cd", "note": "The lattice lengths are the unstrained crystal's, and the bare levels the strained film's.", "hse06_gap_eV": 1.7, "r2scan_rvv10_gap_without_spin_orbit_coupling_eV": 0.82, "spin_orbit_coupling_included": true, "bare_ionisation_energy_eV": 5.82, "bare_electron_affinity_eV": 4.12}, "fit": "2 cells of Cu₂CdGeS₄(010) on 6 of Bi₂Te₃(0001), with [100] along [10-10], in 100.3 Å² and 218 atoms; the film is strained by +5.0% and −0.7% in the plane and −1.3% along its normal", "values": {"valence_offset_eV": -0.45, "conduction_offset_eV": 1.16, "work_of_separation_J_per_m2": 0.27, "shortest_distance_across_A": 3.51, "interface_dipole_eV": 0.07, "alignment": "straddling (type I), with the lower conduction edge in Bi₂Te₃ and the higher valence edge in Bi₂Te₃"}, "standard_errors": {}, "definitions": {"valence_offset_eV": "The film's valence edge less the substrate's.", "conduction_offset_eV": "The film's conduction edge less the substrate's.", "work_of_separation_J_per_m2": "The energy to part the interface into two relaxed slabs, with the film still strained.", "shortest_distance_across_A": "The shortest distance between an atom of the substrate and one of the film.", "interface_dipole_eV": "How far joining raises the film's levels against the substrate's, from where a common vacuum level puts them."}, "search": ["the learned potential PET-MAD, with D3's dispersion, relaxed 32 placings, and has a work of separation of 0.28 J/m² for this one", "Bi₂Te₃ ends, before relaxing and in one cell of its face, in Te, Bi at 1.7 Å", "Cu₂CdGeS₄ ends, before relaxing and in one cell of its face, in Cu₂S₂, GeS at 1.0 Å, CdS at 1.2 Å"], "other_endings": [], "bonding": "shortest distance across 3.51 Å (S–Te, the film's atom first); contacts within 1.17 times their covalent radii and 0.7 Å of both atoms' shortest: none", "structure": {"cell_A": [[0.0, 7.609, 0.0], [-13.18, 0.0, 0.0], [0.0, 0.0, 69.12]], "symbols": "Te Bi Te Bi Te Te Bi Te Bi Te Te Bi Te Bi Te Te Bi Te Bi Te Te Bi Te Bi Te Te Bi Te Bi Te Te Bi Te Bi Te Te Bi Te Bi Te Te Bi Te Bi Te Te Bi Te Bi Te Te Bi Te Bi Te Te Bi Te Bi Te Te Bi Te Bi Te Te Bi Te Bi Te Te Bi Te Bi Te Te Bi Te Bi Te Te Bi Te Bi Te Te Bi Te Bi Te S S Cu Cu S Ge Cd S S Cd Ge S Cu Cu S S S S Cu Cu S Ge Cd S S Cd Ge S Cu Cu S S S S Cu Cu S Ge Cd S S Cd Ge S Cu Cu S S S S Cu Cu S Ge Cd S S Cd Ge S Cu Cu S S S S Cu Cu S Ge Cd S S Cd Ge S Cu Cu S S S S Cu Cu S Ge Cd S S Cd Ge S Cu Cu S S S S Cu Cu S Ge Cd S S Cd Ge S Cu Cu S S S S Cu Cu S Ge Cd S S Cd Ge S Cu Cu S S", "substrate_atoms": 90, "positions_from_the_learned_potential_A": [[-8.78, 0.0, 7.03], [-6.58, 1.27, 8.74], [-8.78, 2.54, 10.8], [-8.79, 0.0, 12.84], [-6.59, 1.27, 14.56], [-8.79, 2.54, 17.57], [-6.59, 3.8, 19.29], [-6.59, 1.27, 21.32], [-8.79, 2.54, 23.36], [-6.59, 3.8, 25.08], [-6.59, 1.27, 28.09], [-8.79, 2.54, 29.81], [-8.78, 7.61, 31.87], [-6.6, 1.29, 33.93], [-8.8, 2.53, 35.67], [-10.98, 3.81, 7.03], [-8.78, 5.08, 8.74], [-10.98, 6.34, 10.8], [-10.98, 3.8, 12.84], [-8.79, 5.07, 14.56], [-10.98, 6.34, 17.57], [-8.79, 7.61, 19.29], [-8.79, 5.07, 21.32], [-10.98, 6.34, 23.36], [-8.79, 7.61, 25.08], [-8.79, 5.07, 28.09], [-10.98, 6.34, 29.81], [-10.99, 3.79, 31.85], [-8.81, 5.04, 33.9], [-10.98, 6.33, 35.62], [-4.39, 0.0, 7.03], [-2.19, 1.27, 8.74], [-4.39, 2.54, 10.8], [-4.39, 0.0, 12.84], [-2.2, 1.27, 14.56], [-4.39, 2.54, 17.57], [-2.2, 3.8, 19.29], [-2.2, 1.27, 21.32], [-4.39, 2.54, 23.36], [-2.2, 3.8, 25.08], [-2.2, 1.27, 28.09], [-4.39, 2.54, 29.81], [-4.41, 7.6, 31.86], [-2.23, 1.25, 33.91], [-4.38, 2.53, 35.67], [-6.58, 3.81, 7.03], [-4.39, 5.08, 8.74], [-6.59, 6.34, 10.8], [-6.59, 3.8, 12.84], [-4.39, 5.07, 14.56], [-6.59, 6.34, 17.57], [-4.39, 7.61, 19.29], [-4.39, 5.07, 21.32], [-6.59, 6.34, 23.36], [-4.39, 7.61, 25.08], [-4.39, 5.07, 28.09], [-6.59, 6.34, 29.81], [-6.59, 3.82, 31.83], [-4.39, 5.04, 33.9], [-6.59, 6.34, 35.52], [-13.17, 0.0, 7.03], [-10.98, 1.27, 8.74], [-13.18, 2.54, 10.8], [-13.18, 0.0, 12.84], [-10.98, 1.27, 14.56], [-13.18, 2.54, 17.57], [-10.98, 3.8, 19.29], [-10.98, 1.27, 21.32], [-13.18, 2.54, 23.36], [-10.98, 3.8, 25.08], [-10.98, 1.27, 28.09], [-0.0, 2.54, 29.81], [-13.18, 0.02, 31.85], [-10.98, 1.25, 33.92], [-0.01, 2.54, 35.55], [-2.19, 3.81, 7.03], [-13.17, 5.08, 8.74], [-2.19, 6.34, 10.8], [-2.2, 3.8, 12.84], [-0.0, 5.07, 14.56], [-2.2, 6.34, 17.57], [-0.0, 7.61, 19.29], [-0.0, 5.07, 21.32], [-2.2, 6.34, 23.36], [-0.0, 7.61, 25.08], [-13.18, 5.07, 28.09], [-2.2, 6.34, 29.81], [-2.19, 3.79, 31.84], [-0.01, 5.08, 33.9], [-2.21, 6.33, 35.61], [-3.41, 4.29, 62.09], [-3.41, 0.76, 62.09], [-5.53, 4.35, 61.43], [-5.52, 0.69, 61.42], [-6.82, 2.52, 61.35], [-2.53, 2.52, 61.07], [-2.48, 6.33, 60.89], [-6.46, 6.32, 60.89], [-3.12, 2.52, 58.88], [-5.71, 2.52, 58.94], [-5.78, 6.32, 58.73], [-3.52, 6.33, 58.54], [-2.45, 4.42, 57.8], [-2.44, 0.62, 57.81], [-6.72, 4.56, 57.71], [-6.72, 0.48, 57.7], [-3.42, 4.28, 55.71], [-3.42, 0.76, 55.71], [-5.76, 4.42, 55.59], [-5.76, 0.63, 55.6], [-6.82, 2.52, 54.82], [-2.51, 2.52, 54.64], [-2.46, 6.33, 54.49], [-6.45, 6.33, 54.5], [-3.16, 2.52, 52.48], [-5.76, 2.52, 52.5], [-5.81, 6.32, 52.35], [-3.53, 6.33, 52.17], [-2.47, 4.43, 51.39], [-2.46, 0.61, 51.39], [-6.72, 4.56, 51.28], [-6.72, 0.48, 51.28], [-3.42, 4.28, 49.28], [-3.42, 0.76, 49.28], [-5.76, 4.42, 49.17], [-5.76, 0.63, 49.17], [-6.82, 2.52, 48.4], [-2.51, 2.52, 48.22], [-2.46, 6.33, 48.07], [-6.45, 6.33, 48.08], [-3.16, 2.52, 46.06], [-5.76, 2.52, 46.08], [-5.81, 6.32, 45.93], [-3.53, 6.33, 45.75], [-2.47, 4.43, 44.97], [-2.46, 0.61, 44.97], [-6.72, 4.56, 44.86], [-6.72, 0.48, 44.86], [-3.4, 4.31, 42.84], [-3.4, 0.74, 42.84], [-5.72, 4.41, 42.77], [-5.72, 0.63, 42.77], [-6.82, 2.52, 42.04], [-2.48, 2.52, 41.83], [-2.38, 6.33, 41.6], [-6.39, 6.32, 41.7], [-3.13, 2.52, 39.66], [-5.72, 2.53, 39.72], [-5.81, 6.33, 39.52], [-3.51, 6.33, 39.22], [-2.23, 4.5, 39.07], [-2.22, 0.54, 39.07], [-6.68, 4.54, 38.52], [-6.69, 0.51, 38.53], [-10.0, 4.29, 62.09], [-10.0, 0.76, 62.09], [-12.12, 4.35, 61.43], [-12.11, 0.69, 61.42], [-0.23, 2.52, 61.35], [-9.12, 2.52, 61.07], [-9.07, 6.33, 60.89], [-13.05, 6.32, 60.89], [-9.71, 2.52, 58.88], [-12.3, 2.52, 58.94], [-12.37, 6.32, 58.73], [-10.11, 6.33, 58.54], [-9.04, 4.42, 57.8], [-9.03, 0.62, 57.81], [-0.13, 4.56, 57.71], [-0.13, 0.48, 57.7], [-10.01, 4.28, 55.71], [-10.01, 0.76, 55.71], [-12.35, 4.42, 55.59], [-12.35, 0.63, 55.6], [-0.23, 2.52, 54.82], [-9.1, 2.52, 54.64], [-9.05, 6.33, 54.49], [-13.04, 6.33, 54.5], [-9.75, 2.52, 52.48], [-12.35, 2.52, 52.5], [-12.39, 6.32, 52.35], [-10.12, 6.33, 52.17], [-9.06, 4.43, 51.39], [-9.05, 0.61, 51.39], [-0.13, 4.56, 51.28], [-0.13, 0.48, 51.28], [-10.01, 4.28, 49.28], [-10.01, 0.76, 49.28], [-12.35, 4.42, 49.17], [-12.35, 0.63, 49.17], [-0.23, 2.52, 48.4], [-9.1, 2.52, 48.22], [-9.05, 6.33, 48.07], [-13.04, 6.33, 48.08], [-9.75, 2.52, 46.06], [-12.35, 2.52, 46.08], [-12.39, 6.32, 45.93], [-10.12, 6.33, 45.75], [-9.06, 4.43, 44.97], [-9.05, 0.61, 44.97], [-0.13, 4.56, 44.86], [-0.13, 0.48, 44.86], [-10.0, 4.31, 42.85], [-10.0, 0.74, 42.85], [-12.31, 4.42, 42.77], [-12.31, 0.63, 42.77], [-0.22, 2.52, 42.01], [-9.08, 2.52, 41.84], [-8.96, 6.33, 41.62], [-12.98, 6.33, 41.7], [-9.75, 2.52, 39.68], [-12.34, 2.53, 39.68], [-12.38, 6.33, 39.53], [-10.08, 6.32, 39.24], [-8.82, 4.48, 39.08], [-8.83, 0.55, 39.09], [-0.09, 4.57, 38.49], [-0.08, 0.48, 38.48]], "relaxed_positions_A": [[-8.78, 0.0, 7.03], [-6.58, 1.27, 8.74], [-8.78, 2.54, 10.8], [-8.79, 0.0, 12.84], [-6.59, 1.27, 14.56], [-8.79, 2.54, 17.57], [-6.59, 3.8, 19.29], [-6.59, 1.27, 21.32], [-8.79, 2.54, 23.36], [-6.59, 3.8, 25.08], [-6.59, 1.27, 28.09], [-8.79, 2.54, 29.81], [-8.78, 7.61, 31.87], [-6.59, 1.27, 33.92], [-8.8, 2.52, 35.66], [-10.98, 3.81, 7.03], [-8.78, 5.08, 8.74], [-10.98, 6.34, 10.8], [-10.98, 3.8, 12.84], [-8.79, 5.07, 14.56], [-10.98, 6.34, 17.57], [-8.79, 7.61, 19.29], [-8.79, 5.07, 21.32], [-10.98, 6.34, 23.36], [-8.79, 7.61, 25.08], [-8.79, 5.07, 28.09], [-10.98, 6.34, 29.81], [-10.99, 3.79, 31.85], [-8.8, 5.05, 33.88], [-10.99, 6.32, 35.59], [-4.39, 0.0, 7.03], [-2.19, 1.27, 8.74], [-4.39, 2.54, 10.8], [-4.39, 0.0, 12.84], [-2.2, 1.27, 14.56], [-4.39, 2.54, 17.57], [-2.2, 3.8, 19.29], [-2.2, 1.27, 21.32], [-4.39, 2.54, 23.36], [-2.2, 3.8, 25.08], [-2.2, 1.27, 28.09], [-4.39, 2.54, 29.81], [-4.41, 7.61, 31.87], [-2.21, 1.25, 33.9], [-4.38, 2.52, 35.65], [-6.58, 3.81, 7.03], [-4.39, 5.08, 8.74], [-6.59, 6.34, 10.8], [-6.59, 3.8, 12.84], [-4.39, 5.07, 14.56], [-6.59, 6.34, 17.57], [-4.39, 7.61, 19.29], [-4.39, 5.07, 21.32], [-6.59, 6.34, 23.36], [-4.39, 7.61, 25.08], [-4.39, 5.07, 28.09], [-6.59, 6.34, 29.81], [-6.59, 3.8, 31.84], [-4.39, 5.05, 33.88], [-6.59, 6.33, 35.51], [-13.17, 0.0, 7.03], [-10.98, 1.27, 8.74], [-13.18, 2.54, 10.8], [-13.18, 0.0, 12.84], [-10.98, 1.27, 14.56], [-13.18, 2.54, 17.57], [-10.98, 3.8, 19.29], [-10.98, 1.27, 21.32], [-13.18, 2.54, 23.36], [-10.98, 3.8, 25.08], [-10.98, 1.27, 28.09], [0.0, 2.54, 29.81], [-13.18, 0.01, 31.86], [-10.98, 1.25, 33.9], [-0.01, 2.53, 35.56], [-2.19, 3.81, 7.03], [-13.17, 5.08, 8.74], [-2.19, 6.34, 10.8], [-2.2, 3.8, 12.84], [0.0, 5.07, 14.56], [-2.2, 6.34, 17.57], [0.0, 7.61, 19.29], [0.0, 5.07, 21.32], [-2.2, 6.34, 23.36], [0.0, 7.61, 25.08], [-13.18, 5.07, 28.09], [-2.2, 6.34, 29.81], [-2.19, 3.79, 31.84], [-0.01, 5.07, 33.89], [-2.21, 6.32, 35.6], [-3.39, 4.29, 62.11], [-3.39, 0.76, 62.11], [-5.51, 4.35, 61.45], [-5.5, 0.7, 61.45], [-6.79, 2.52, 61.37], [-2.5, 2.53, 61.09], [-2.46, 6.33, 60.91], [-6.44, 6.33, 60.91], [-3.1, 2.52, 58.9], [-5.69, 2.52, 58.97], [-5.76, 6.33, 58.75], [-3.5, 6.33, 58.56], [-2.43, 4.43, 57.82], [-2.42, 0.62, 57.83], [-6.7, 4.57, 57.73], [-6.7, 0.48, 57.73], [-3.4, 4.29, 55.73], [-3.4, 0.76, 55.73], [-5.74, 4.42, 55.62], [-5.74, 0.63, 55.62], [-6.8, 2.52, 54.84], [-2.49, 2.53, 54.66], [-2.44, 6.33, 54.51], [-6.43, 6.33, 54.52], [-3.14, 2.52, 52.51], [-5.74, 2.52, 52.52], [-5.78, 6.33, 52.37], [-3.5, 6.33, 52.19], [-2.45, 4.43, 51.42], [-2.44, 0.61, 51.42], [-6.7, 4.57, 51.31], [-6.7, 0.48, 51.3], [-3.4, 4.29, 49.31], [-3.4, 0.76, 49.31], [-5.74, 4.42, 49.2], [-5.74, 0.63, 49.2], [-6.8, 2.52, 48.42], [-2.49, 2.53, 48.24], [-2.44, 6.33, 48.09], [-6.43, 6.33, 48.1], [-3.14, 2.52, 46.09], [-5.74, 2.52, 46.1], [-5.78, 6.33, 45.95], [-3.5, 6.33, 45.77], [-2.45, 4.43, 44.99], [-2.44, 0.61, 44.99], [-6.7, 4.57, 44.88], [-6.7, 0.48, 44.88], [-3.38, 4.3, 42.86], [-3.38, 0.74, 42.86], [-5.7, 4.41, 42.78], [-5.7, 0.64, 42.78], [-6.81, 2.52, 42.05], [-2.47, 2.52, 41.83], [-2.38, 6.33, 41.6], [-6.39, 6.33, 41.72], [-3.14, 2.52, 39.66], [-5.72, 2.53, 39.73], [-5.82, 6.33, 39.54], [-3.52, 6.33, 39.25], [-2.24, 4.51, 39.06], [-2.23, 0.54, 39.06], [-6.69, 4.54, 38.54], [-6.69, 0.51, 38.55], [-9.98, 4.29, 62.11], [-9.98, 0.76, 62.11], [-12.1, 4.35, 61.45], [-12.09, 0.7, 61.45], [-0.21, 2.52, 61.37], [-9.09, 2.53, 61.09], [-9.05, 6.33, 60.91], [-13.03, 6.33, 60.91], [-9.69, 2.52, 58.9], [-12.28, 2.52, 58.97], [-12.35, 6.33, 58.75], [-10.09, 6.33, 58.56], [-9.02, 4.43, 57.82], [-9.01, 0.62, 57.83], [-0.11, 4.57, 57.73], [-0.11, 0.48, 57.73], [-9.99, 4.29, 55.73], [-9.99, 0.76, 55.73], [-12.33, 4.42, 55.62], [-12.33, 0.63, 55.62], [-0.21, 2.52, 54.84], [-9.08, 2.53, 54.66], [-9.03, 6.33, 54.51], [-13.02, 6.33, 54.52], [-9.73, 2.52, 52.51], [-12.33, 2.52, 52.52], [-12.37, 6.33, 52.37], [-10.09, 6.33, 52.19], [-9.04, 4.43, 51.42], [-9.03, 0.61, 51.42], [-0.11, 4.57, 51.31], [-0.11, 0.48, 51.3], [-9.99, 4.29, 49.31], [-9.99, 0.76, 49.31], [-12.33, 4.42, 49.2], [-12.33, 0.63, 49.2], [-0.21, 2.52, 48.42], [-9.08, 2.53, 48.24], [-9.03, 6.33, 48.09], [-13.02, 6.33, 48.1], [-9.73, 2.52, 46.09], [-12.33, 2.52, 46.1], [-12.37, 6.33, 45.95], [-10.09, 6.33, 45.77], [-9.04, 4.43, 44.99], [-9.03, 0.61, 44.99], [-0.11, 4.57, 44.88], [-0.11, 0.48, 44.88], [-9.98, 4.31, 42.87], [-9.98, 0.74, 42.87], [-12.3, 4.41, 42.78], [-12.3, 0.64, 42.78], [-0.21, 2.52, 42.02], [-9.08, 2.52, 41.84], [-8.96, 6.33, 41.63], [-12.98, 6.33, 41.72], [-9.76, 2.52, 39.68], [-12.35, 2.52, 39.67], [-12.39, 6.33, 39.54], [-10.09, 6.33, 39.27], [-8.84, 4.49, 39.08], [-8.84, 0.55, 39.08], [-0.08, 4.57, 38.5], [-0.08, 0.48, 38.49]], "largest_force_eV_per_A": 0.021}, "notes_on_the_results": {"warnings": ["Spin–orbit coupling may close or invert Bi₂Te₃'s gap, so its edges may be out by a few tenths of an eV.", "The comparison with measurements had no search of the whole zone, and took every spin–orbit shift from r²SCAN, so it doesn't test how the edges of Bi₂Te₃ are found here."]}, "run_times": ["structure search with the learned potential PET-MAD and D3 (218 atoms): 409 s on 16 vCPUs (AMD EPYC).", "r²SCAN+rVV10 potentials and edges of a bulk crystal in our DFT code, 2 runs (5 to 16 atoms): 7 to 12 s each on 16 vCPUs (AMD EPYC).", "HSE06 band edges of a bulk crystal in our DFT code, 2 runs (5 to 16 atoms): 10 to 14 s each on 16 vCPUs (AMD EPYC).", "r²SCAN+rVV10 relaxation of a slab in our DFT code, 3 runs (90 to 218 atoms): 95 to 691 s each on 16 vCPUs (Intel Xeon).", "r²SCAN+rVV10 single point of a slab in our DFT code (218 atoms): 309 s on 60 vCPUs (Intel Xeon).", "r²SCAN+rVV10 single point of a slab in our DFT code, 2 runs (90 to 128 atoms): 89 to 166 s each on 16 vCPUs (AMD EPYC, Intel Xeon).", "HSE06 band edges of Bi₂Te₃, at listed points and over the zone, in our DFT code (5 atoms): 14 s on 16 vCPUs (AMD EPYC).", "HSE06 band edges of Bi₂Te₃ over the zone, without and with spin–orbit coupling, each started from r²SCAN, in our DFT code (5 atoms): 174 s on 16 vCPUs (Intel Xeon).", "HSE06 band edges of Cu₂CdGeS₄, at listed points and over the zone, in our DFT code (16 atoms): 17 s on 16 vCPUs (Intel Xeon)."]}